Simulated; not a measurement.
{"formula": "Cs2IrH4F10", "space_group": "P2_1/c", "property": "Bader charges", "method": {"name": "r²SCAN, with Bader's analysis of the density", "program": "our DFT code", "known_error": "In our tests on over 100 crystals, our DFT code's and VASP's mean charges of an element differed by 0.01 e in the median, and by about 0.3 e at most, in perchlorates, where our DFT code's match a calculation with all the electrons."}, "notes": ["Sites are numbered by element in the order of the structure's list, and are given only where an element's atoms differ by 0.05 e or more.", "A Bader charge is not an oxidation state: in a salt it's usually smaller, and in an alloy it also counts how the atoms share the space.", "Our own script averages the atoms' charges, and gives any maximum of the density on a bond between two like atoms of a non-metal or metalloid to those atoms.", "The values leave out spin–orbit coupling.", "The remaining notes are on the crystal's structure and ground state.", "With spin–orbit coupling a gap in r²SCAN is usually too narrow, so it needn't be nearer the real one than the gap without.", "The magnetic orders were compared without spin–orbit coupling, which is strong on Ir, and can change which is lowest.", "r²SCAN can choose the wrong magnetic order, or give one to a crystal that really has none."], "caution": "The crystal's structure or ground state is in some doubt; see the notes after the results.", "structure": {"cell": {"a": 7.787, "b": 6.928, "c": 10.467, "beta": 115.35}, "sites": [["Cs", "4e", 0.3629, 0.22, 0.8336], ["Ir", "2a", 0, 0, 0], ["H", "4e", 0.1826, 0.5928, 0.0069], ["H", "4e", 0.223, 0.6996, 0.7701], ["F", "4e", 0.0174, 0.7362, 0.9465], ["F", "4e", 0.0493, 0.5848, 0.6941], ["F", "4e", 0.2693, 0.0284, 0.063], ["F", "4e", 0.2883, 0.5062, 0.0415], ["F", "4e", 0.3421, 0.7327, 0.3193]], "relaxed_in": "r²SCAN", "starting_structure": "a guess, made by putting other elements into another crystal's structure, and relaxing or resizing it with learned potentials"}, "values": {"mean_charges_e": {"Cs": 0.96, "Ir": 2.16, "H": 0.75, "F": -0.71}, "charges_of_unlike_sites_e": {"F1": -0.64, "F2": -0.67, "F3": -0.64, "F4": -0.78, "F5": -0.79}, "mean_basin_volumes_Å3": {"Cs": 34.8, "Ir": 12.2, "H": 1.0, "F": 16.5}}, "ground_state": {"method": "r²SCAN", "program": "our DFT code", "energy_above_hull_meV_per_atom": 0, "magnetic_order": "ferromagnetic", "kind_of_order_is_decided_in_this_method": false}, "notes_on_the_results": {"notes": ["The remaining notes are on the crystal's structure and ground state.", "The magnetic order is undecided, since the lowest states are too close to rank with confidence.", "Without a U, the gap in r²SCAN of a compound with moments on an open d shell can be several times too narrow.", "Spin–orbit coupling takes the ground state's largest spin moment from 0.51 to 0.32 μB."]}, "run_times": {"this_property": ["Our DFT code, r²SCAN single point with Bader charges (34 atoms, 80 k-points, spin-polarised): 79 s on 16 vCPUs (Intel Xeon)."]}}